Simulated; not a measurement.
{"reaction": "Rh(Me-amd)(CO)2 + CH3CH2I → Rh(Me-amd)(C2H5)I(CO)2", "what": "Oxidative addition in the gas: the metal inserts into the C–I bond of CH3CH2I.", "abbreviations": {"Me-amd": "N,N'-dimethylacetamidinate, C4H9N2"}, "about": "One reaction of two uncharged molecules in the gas. The first is a precursor for atomic layer or chemical vapour deposition, a fragment of one or the product of its earlier exchanges, and the other a co-reactant, etchant, by-product or radical that it may meet. Such reactions run where doses overlap, and are only analogues of those on a surface. The reaction was listed by rule, so the same pair may react faster in another way, and its molecules may never have been made. Each is taken as a monomer, though some, such as BH3 and many of Al's, dimerise. Formulas show which atoms are joined, and no multiple bonds.", "method": {"program": "PySCF 2.15.1, in Gaussian basis sets with density fitting. Elements beyond Kr have scalar-relativistic core potentials, and lighter ones no relativity.", "search": "The learned potential OrbMol-v2 searched each molecule's shapes, conformers and spins. It sought the path from random guesses with the bonds half made, and by drawing the free molecules together, and followed each saddle down on both sides. Isomers of one complex are taken to interconvert freely.", "structures": "The lowest few forms of each molecule and the lowest path's saddles were relaxed in ωB97X-D3(BJ), in def2-TZVP with def2-SVP on C and H. So were that path's intermediates, and the reactants' complex and the deepest one where the potential binds them by over 34 kJ/mol, in one whole spin. That functional also gave the harmonic vibrations (by finite differences), the dipoles, the Mayer bond orders and the Hirshfeld charges, whose free atoms are spherical, spin-restricted Hartree–Fock ones.", "energies": "Single points on those structures in def2-TZVPD, with no counterpoise correction. ωB97M-V is the main method, and each molecule has the spin that is lowest in it. Open shells are unrestricted, and so is a singlet saddle, pair's complex or molecule with a partly filled d shell, where ωB97X-D3(BJ) finds that lower. Those states were tested for stability only in that functional, from which the others start. The d⁰ molecules of Cr, Ru and Os were tested too, unless a doubt says otherwise, but are taken as open shells only where all four functionals prefer that by 8 kJ/mol or more, since exact exchange favours it. Other singlet molecules are restricted and untested. r²SCAN has no exact exchange, and usually puts barriers too low. Spin–orbit coupling is left out, but for the levels of free O, OH and halogen atoms, which are from separate first-order PBE0 runs in our DFT code.", "thermal_terms": "Ideal gases at 1 bar, of rigid rotors with unscaled harmonic vibrations, each in one conformer. The entropy of modes under about 100 cm⁻¹ is damped by Grimme's formula. All the methods share these terms.", "rates": "Transition-state theory from the free reactants over each saddle, with Eckart's tunnelling. That is in series with their meeting, as hard spheres 5 Å across, and with the products' parting, by detailed balance with such a meeting (or for a single product, with its falling apart at kT/h). They're forward rates, in the limit of high pressure, with any complex in a steady state. An error of 10 kJ/mol changes one eightfold at 300 °C. The shared entropies' error can be tenfold too, and isn't in the spread."}, "known_errors": ["Against measurements on small molecules, ωB97M-V missed three of our five marks. Its reaction enthalpies are off by 7 kJ/mol on average (8%) in 27 cases with no transition metal, which passed, and by 20 (24%) in 14 with one, which missed. Its 16 rates of abstraction are off threefold on average, which passed. Its 12 other rates are off twentyfold, and their changes between like cases by 106%, which missed. The worst are its only two of transition metals: Ti(NMe2)4 with NH3 is ten million times too slow, for no known reason, and Fe(CO)4 with H2, which changes spin, 20,000 times too fast. Its 20 activation energies are off by 7 kJ/mol (42%), which missed. In that order CCSD(T), which lacks that Ti case, is off by 6%, 16%, elevenfold, eightfold and 21%. Four more cases have no calculated rate. Nearly all the rates are of silanes and germanes, and none is of Mo, W, Ru, Rh or Ir, nor of an exchange between centres, a silylation, an addition to an oxo or a transfer of O.", "In 47 random cases with a rate, most of them small, a separate search from other random starts gave one over ten times higher in 1 (2%), by 300,000 times, and over ten times lower in 2.", "DFT refines only the potential's lowest saddle for a stage, unless that fails. "], "molecules": {"Rh(Me-amd)(CO)2": {"spin": "singlet", "charges_e": ["Rh +0.22"], "dipole_D": 3.68, "symmetry_number": 1}, "CH3CH2I": {"spin": "singlet", "reacting_bonds": ["C–I 2.13 Å, order 1.03"], "charges_e": ["C -0.08"], "dipole_D": 1.91, "symmetry_number": 1}, "Rh(Me-amd)(C2H5)I(CO)2": {"spin": "singlet", "reacting_bonds": ["Rh–C 2.09 Å, order 0.95", "Rh–I 2.74 Å, order 0.82"], "charges_e": ["Rh +0.40"], "dipole_D": 4.69, "symmetry_number": 1}}, "the_parted_bond_in_the_product": "C–I 4.83 Å, order 0.10", "reaction_enthalpy_at_298_K_kJ_mol": {"ωB97M-V": -53.0, "PW6B95-D3(BJ)": -45.8, "PBE0-D3(BJ)": -50.9, "r²SCAN-D4": -62.5, "range": "16.7 kJ/mol, 31% of their mean size", "signs": "agree"}, "of_which_zero_point_kJ_mol": 5.5, "reaction_entropy_at_298_K_J_mol_K": -187.7, "ωB97M-V_reaction_free_energy_at_1_bar_kJ_mol": {"100 °C": 17.7, "200 °C": 37.1, "300 °C": 56.3, "400 °C": 75.4}, "paths": [{"whole_spin": "singlet", "tries": 176, "path": "The lowest found. A lower one may exist.", "stages": [{"saddle_between": "the reactants' complex and the product, by descents in DFT", "imaginary_mode_cm-1": "468i", "enthalpy_over_the_free_reactants_at_298_K_kJ_mol": {"ωB97M-V": 161.7, "PW6B95-D3(BJ)": 148.2, "PBE0-D3(BJ)": 149.0, "r²SCAN-D4": 132.6, "range": "29.1 kJ/mol, 20% of their mean size", "signs": "agree"}, "of_which_zero_point_kJ_mol": -1.2, "entropy_at_298_K_J_mol_K": -182.6, "parting": ["C–I 2.55 Å, order 0.61"], "forming": ["Rh–C 2.64 Å, order 0.32", "Rh–I 2.74 Å, order 0.61"], "charge_on_the_first_reactants_atoms_e": 0.02, "structure_Å": "Rh 0.00 0.00 0.00; C -1.11 -2.17 2.35; H -1.36 -2.17 3.43; H -1.96 -2.63 1.82; H -0.23 -2.83 2.21; N -0.86 -0.86 1.82; C -0.46 0.19 2.51; C -0.36 0.28 4.01; H 0.70 0.21 4.31; H -0.92 -0.51 4.51; H -0.74 1.25 4.36; N -0.08 1.18 1.69; C 0.66 2.33 2.14; H 1.73 2.11 2.32; H 0.59 3.13 1.39; H 0.24 2.74 3.08; C -0.85 1.35 -1.02; O -1.40 2.18 -1.57; C -0.22 -1.35 -1.30; O -0.36 -2.21 -2.04; C 2.68 1.92 -0.60; H 3.33 2.39 -1.37; H 3.24 1.91 0.34; H 1.79 2.54 -0.48; C 2.36 0.53 -1.07; H 3.24 -0.07 -1.30; H 1.67 0.49 -1.92; I 2.34 -1.07 0.92"}]}], "rates": {"°C": [100, 200, 300, 400], "log10_rate_constant_cm3_per_molecule_and_s": {"ωB97M-V": [-38.6, -33.7, -30.5, -28.2], "PW6B95-D3(BJ)": [-36.7, -32.3, -29.3, -27.2], "PBE0-D3(BJ)": [-36.8, -32.3, -29.4, -27.3], "r²SCAN-D4": [-34.5, -30.5, -27.9, -26.0], "range": [4.1, 3.2, 2.6, 2.2]}, "ωB97M-V_log10_chance_per_collision": [-29.0, -24.1, -21.0, -18.7], "ωB97M-V_limited_at_300_°C_by": "a saddle", "ωB97M-V_tunnelling_factor_at_the_highest_saddle": [1.2, 1.1, 1.1, 1.0]}, "doubts": ["A single product has to lose its energy in collisions, so at a reactor's low pressure the rate can be far lower, or the product may fall apart in another way.", "Only side-on paths were sought, and none by attack on the carbon's back or by radicals.", "Some of these results are doubtful; see the notes after them."], "notes_on_the_results": {"doubts": ["In ωB97X-D3(BJ) Rh(Me-amd)(C2H5)I(CO)2 has a singlet form at least 54 kJ/mol lower, in which a new N–C bond has formed, so it may not last.", "The product's values are for its lowest isomer, whose new ligands are 177° apart. The path may end in a higher isomer that has them side by side, and no way between the two was sought."]}, "run_times": ["search over shapes, conformers and spins, with the learned potential OrbMol-v2, 2 runs (8 to 20 atoms): 19 to 113 s each on 4 vCPUs (AMD EPYC).", "ωB97X-D3(BJ) relaxations and vibrations, and single points in four functionals, in PySCF, 2 runs (20 to 28 atoms): 1,319 to 12,822 s each on 16 vCPUs (AMD EPYC).", "ωB97X-D3(BJ) relaxations and vibrations, and single points in four functionals, in PySCF (8 atoms): 100 s on 4 vCPUs (AMD EPYC).", "search over shapes, conformers and spins, with the learned potential OrbMol-v2 (28 atoms): 190 s on 16 vCPUs (AMD EPYC).", "search for a reaction's path, with the learned potential OrbMol-v2, 2 runs (28 atoms): 1,599 to 1,668 s each on 16 vCPUs (AMD EPYC).", "ωB97X-D3(BJ) saddle search and vibrations, and single points in four functionals, in PySCF (28 atoms): 10,931 s on 16 vCPUs (Intel Xeon)."]}